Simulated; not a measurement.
{"material": "Fm-3m LaP(100) on Pnma YF₃(010)", "family": "junctions of semiconductors and insulators", "design": {"substrate": "YF3", "film": "LaP", "fit": 1}, "method": "One abrupt interface between two stoichiometric slabs in vacuum, at 0 K, with the film strained to the substrate. Indices are on the axes of each space group's standard setting. Each crystal was relaxed beforehand in r²SCAN+rVV10 in VASP. The learned potential PET-MAD ranked its faces and endings, and with D3 chose the arrangement, and but for magnetic metals and some other magnets set the film's thinning and inner displacements and each slab's far face, which DFT holds as they are. r²SCAN+rVV10 in our DFT code (PAW, 480 eV, dipole correction) relaxed up to 6 Å on each side of the interface, and the same atoms of each slab alone, for up to three pairs of endings. The values are those of the pair with the highest work of separation less the cost of its two cuts, which is the potential's less what the bare slabs gain in DFT. Band edges are those of the unstrained bulk crystals in HSE06, plus any spin–orbit shift from r²SCAN in VASP, lined up by the atoms' potentials in each slab's middle, and followed to the interface along any field there.", "check_against_measurements": {"summary": "The valence offsets were compared with published measurements on 103 pairs, whatever face was measured, and the conduction offsets on 40, many of them derived from measured gaps. They were 0.91 and 0.93 eV off (root mean square). Half of the valence offsets were within 0.38 eV, but 19 missed by over 1 eV, and the worst by 3.9 eV. Sorted afterwards, those with a face that is said to be made neutral by a partly filled plane, or with a warning of a field, did no better than predicting no change, and those with a gap of over 6 eV were about 1.2 eV off. The work and the dipole are unchecked. About a fifth of the library was added after this comparison: most of its magnets, ordered alloys and semimetals, every crystal of over 24 atoms, and those with Pr, Nd or a noble gas.", "properties": {"valence offset": {"bar": "missed, with a mean error in a change of 0.92 eV, against a bar of 0.35 and 1.76 for predicting no change", "least_change_taken_as_resolved": "0.95 eV"}, "conduction offset": {"bar": "missed, with a mean error in a change of 0.70 eV, against a bar of 0.35 and 1.42 for predicting no change", "least_change_taken_as_resolved": "0.95 eV"}}}, "known_limit": "Our DFT code often warns that a k-mesh, which is shifted off Γ, lacks the crystal's symmetry. For 107 bulk crystals with that warning, the HSE06 gaps were within 0.1 eV of VASP's. Its effect on the slabs is untested.", "warnings": ["Nothing tests how far the two crystals would react in time, or whether this interface could be grown. Other faces, endings or oxygen contents can give very different values."], "caution": "Some of these results are doubtful; see the notes after them.", "substrate": {"formula": "YF3", "space_group": "Pnma", "lattice_lengths_A": [6.37, 6.835, 4.34], "face": "(010)", "cells_in_the_ending": 1, "outer_planes_before_relaxing": "F₂, Y₂F₂ at 1.3 Å, F₂ at 2.6 Å", "on_the_relaxed_bare_face": "each element's outermost atom lies at a depth of 0.0 Å for F and 1.3 Å for Y", "hse06_gap_eV": 10.31, "r2scan_rvv10_gap_without_spin_orbit_coupling_eV": 8.72, "spin_orbit_coupling_included": true, "bare_ionisation_energy_eV": 10.79, "bare_electron_affinity_eV": 0.48}, "film": {"formula": "LaP", "space_group": "Fm-3m", "lattice_lengths_A": [6.05, 6.05, 6.05], "face": "(100)", "cells_in_the_ending": 1, "outer_planes_before_relaxing": "LaP, LaP at 3.0 Å", "on_the_relaxed_bare_face": "each element's outermost atom lies at a depth of 0.0 Å for P and 0.0 Å for La", "note": "The lattice lengths are the unstrained crystal's, and the bare levels the strained film's.", "hse06_gap_eV": 0.07, "r2scan_rvv10_gap_without_spin_orbit_coupling_eV": 0.05, "spin_orbit_coupling_included": true, "bare_ionisation_energy_eV": 4.01, "bare_electron_affinity_eV": 3.93}, "fit": "3 cells of LaP(100) on 2 of YF₃(010), with [011] along [001], in 55.3 Å² and 144 atoms; the film is strained by +1.5% and −0.7% in the plane and +0.2% along its normal", "values": {"valence_offset_eV": 7.01, "conduction_offset_eV": -3.23, "work_of_separation_J_per_m2": 0.57, "shortest_distance_across_A": 2.54, "interface_dipole_eV": 0.22, "alignment": "straddling (type I), with the lower conduction edge in LaP and the higher valence edge in LaP"}, "standard_errors": {}, "definitions": {"valence_offset_eV": "The film's valence edge less the substrate's.", "conduction_offset_eV": "The film's conduction edge less the substrate's.", "work_of_separation_J_per_m2": "The energy to part the interface into two relaxed slabs, with the film still strained.", "shortest_distance_across_A": "The shortest distance between an atom of the substrate and one of the film.", "interface_dipole_eV": "How far joining raises the film's levels against the substrate's, from where a common vacuum level puts them."}, "search": ["the learned potential PET-MAD, with D3's dispersion, relaxed 32 placings, and has a work of separation of 0.74 J/m² for this one", "YF₃ ends, before relaxing and in one cell of its face, in F₂, Y₂F₂ at 1.3 Å, F₂ at 2.6 Å", "LaP ends, before relaxing and in one cell of its face, in LaP, LaP at 3.0 Å"], "other_endings": [], "bonding": "shortest distance across 2.54 Å (La–F, the film's atom first); contacts within 1.17 times their covalent radii and 0.7 Å of both atoms' shortest: La–F 7.2 per nm² at 2.54–2.97 Å", "structure": {"cell_A": [[4.34, 0.0, 0.0], [0.0, 12.739, 0.0], [0.0, 0.0, 57.6]], "symbols": "F F Y Y F F F F F F Y Y F F F F F F Y Y F F F F F F Y Y F F F F F F Y Y F F F F F F Y Y F F F F F F Y Y F F F F F F Y Y F F F F F F Y Y F F F F F F Y Y F F F F F F Y Y F F F F F F Y Y F F F F La P La P La P La P La P La P La P La P La P La P La P La P La P La P La P La P La P La P La P La P La P La P La P La P", "substrate_atoms": 96, "positions_from_the_learned_potential_A": [[2.77, 4.19, 7.2], [3.74, 1.01, 7.2], [4.0, 5.56, 8.47], [2.51, 2.38, 8.47], [0.45, 3.32, 8.42], [1.73, 0.13, 8.42], [3.79, 1.05, 9.78], [2.72, 4.24, 9.78], [0.52, 5.33, 10.62], [1.65, 2.14, 10.62], [0.27, 0.84, 11.91], [1.89, 4.02, 11.91], [3.97, 3.05, 11.92], [2.54, 6.23, 11.92], [1.66, 2.13, 13.2], [0.51, 5.31, 13.2], [2.68, 4.24, 14.06], [3.83, 1.06, 14.06], [4.07, 5.54, 15.34], [2.44, 2.35, 15.34], [0.37, 3.32, 15.34], [1.8, 0.13, 15.34], [3.83, 1.06, 16.61], [2.68, 4.24, 16.61], [0.51, 5.31, 17.48], [1.66, 2.13, 17.48], [0.27, 0.83, 18.75], [1.9, 4.02, 18.75], [3.97, 3.05, 18.75], [2.54, 6.24, 18.75], [1.66, 2.13, 20.03], [0.51, 5.31, 20.03], [2.68, 4.24, 20.89], [3.83, 1.06, 20.89], [4.07, 5.53, 22.11], [2.43, 2.32, 22.13], [0.36, 3.3, 22.19], [1.8, 0.11, 22.2], [3.82, 1.02, 23.5], [2.66, 4.23, 23.41], [0.49, 5.31, 24.28], [1.64, 2.1, 24.33], [0.28, 0.88, 25.65], [1.88, 4.03, 25.48], [3.88, 3.06, 25.58], [2.57, 6.25, 25.59], [1.5, 2.4, 26.93], [0.66, 5.26, 26.85], [2.77, 10.56, 7.2], [3.74, 7.38, 7.2], [4.0, 11.93, 8.47], [2.51, 8.74, 8.47], [0.45, 9.69, 8.42], [1.73, 6.5, 8.42], [3.79, 7.42, 9.78], [2.72, 10.61, 9.78], [0.52, 11.7, 10.62], [1.65, 8.51, 10.62], [0.27, 7.21, 11.91], [1.89, 10.39, 11.91], [3.97, 9.42, 11.92], [2.54, 12.6, 11.92], [1.66, 8.5, 13.2], [0.51, 11.68, 13.2], [2.68, 10.61, 14.06], [3.83, 7.43, 14.06], [4.07, 11.91, 15.34], [2.44, 8.72, 15.34], [0.37, 9.69, 15.34], [1.8, 6.5, 15.34], [3.83, 7.43, 16.61], [2.68, 10.61, 16.61], [0.51, 11.68, 17.48], [1.66, 8.5, 17.48], [0.27, 7.2, 18.75], [1.9, 10.39, 18.75], [3.97, 9.42, 18.75], [2.54, 12.61, 18.75], [1.66, 8.5, 20.03], [0.51, 11.68, 20.03], [2.68, 10.61, 20.89], [3.83, 7.43, 20.89], [4.08, 11.89, 22.17], [2.43, 8.72, 22.15], [0.37, 9.69, 22.21], [1.8, 6.51, 22.2], [3.83, 7.44, 23.46], [2.69, 10.6, 23.53], [0.55, 11.7, 24.42], [1.64, 8.51, 24.38], [0.28, 7.15, 25.55], [1.88, 10.37, 25.68], [3.91, 9.41, 25.72], [2.6, 12.64, 25.76], [1.5, 8.41, 26.95], [0.63, 11.79, 26.98], [3.26, 1.59, 50.34], [1.09, 3.71, 50.4], [1.09, 3.71, 47.41], [3.25, 1.58, 47.43], [3.26, 1.57, 44.43], [1.09, 3.7, 44.43], [1.09, 3.7, 41.4], [3.26, 1.57, 41.4], [3.26, 1.57, 38.37], [1.09, 3.7, 38.37], [1.09, 3.7, 35.33], [3.26, 1.57, 35.33], [3.27, 1.59, 32.32], [1.08, 3.7, 32.3], [1.03, 3.71, 29.26], [3.34, 1.55, 29.39], [3.26, 10.08, 50.34], [1.09, 12.2, 50.4], [1.09, 12.2, 47.41], [3.25, 10.07, 47.43], [3.26, 10.07, 44.43], [1.09, 12.19, 44.43], [1.09, 12.19, 41.4], [3.26, 10.07, 41.4], [3.26, 10.07, 38.37], [1.09, 12.19, 38.37], [1.09, 12.19, 35.33], [3.26, 10.07, 35.33], [3.26, 10.07, 32.35], [1.08, 12.2, 32.38], [1.1, 12.19, 29.42], [3.21, 10.09, 29.41], [3.26, 5.83, 50.34], [1.09, 7.95, 50.4], [1.09, 7.95, 47.41], [3.25, 5.83, 47.43], [3.26, 5.82, 44.43], [1.09, 7.94, 44.43], [1.09, 7.94, 41.4], [3.26, 5.82, 41.4], [3.26, 5.82, 38.37], [1.09, 7.94, 38.37], [1.09, 7.94, 35.33], [3.26, 5.82, 35.33], [3.25, 5.82, 32.32], [1.08, 7.95, 32.37], [1.12, 7.96, 29.41], [3.2, 5.85, 29.4]], "relaxed_positions_A": [[2.77, 4.19, 7.2], [3.74, 1.01, 7.2], [4.0, 5.56, 8.47], [2.51, 2.38, 8.47], [0.45, 3.32, 8.42], [1.73, 0.13, 8.42], [3.79, 1.05, 9.78], [2.72, 4.24, 9.78], [0.52, 5.33, 10.62], [1.65, 2.14, 10.62], [0.27, 0.84, 11.91], [1.89, 4.02, 11.91], [3.97, 3.05, 11.92], [2.54, 6.23, 11.92], [1.66, 2.13, 13.2], [0.51, 5.31, 13.2], [2.68, 4.24, 14.06], [3.83, 1.06, 14.06], [4.07, 5.54, 15.34], [2.44, 2.35, 15.34], [0.37, 3.32, 15.34], [1.8, 0.13, 15.34], [3.83, 1.06, 16.61], [2.68, 4.24, 16.61], [0.51, 5.31, 17.48], [1.66, 2.13, 17.48], [0.27, 0.83, 18.75], [1.9, 4.02, 18.75], [3.97, 3.05, 18.75], [2.54, 6.24, 18.75], [1.66, 2.13, 20.03], [0.51, 5.31, 20.03], [2.68, 4.24, 20.89], [3.83, 1.06, 20.89], [4.06, 5.54, 22.13], [2.45, 2.33, 22.16], [0.37, 3.31, 22.17], [1.8, 0.12, 22.18], [3.82, 1.03, 23.48], [2.66, 4.24, 23.39], [0.5, 5.31, 24.24], [1.63, 2.1, 24.3], [0.28, 0.88, 25.67], [1.89, 4.03, 25.48], [3.88, 3.06, 25.51], [2.57, 6.25, 25.52], [1.49, 2.4, 26.89], [0.64, 5.26, 26.79], [2.77, 10.56, 7.2], [3.74, 7.38, 7.2], [4.0, 11.93, 8.47], [2.51, 8.74, 8.47], [0.45, 9.69, 8.42], [1.73, 6.5, 8.42], [3.79, 7.42, 9.78], [2.72, 10.61, 9.78], [0.52, 11.7, 10.62], [1.65, 8.51, 10.62], [0.27, 7.21, 11.91], [1.89, 10.39, 11.91], [3.97, 9.42, 11.92], [2.54, 12.6, 11.92], [1.66, 8.5, 13.2], [0.51, 11.68, 13.2], [2.68, 10.61, 14.06], [3.83, 7.43, 14.06], [4.07, 11.91, 15.34], [2.44, 8.72, 15.34], [0.37, 9.69, 15.34], [1.8, 6.5, 15.34], [3.83, 7.43, 16.61], [2.68, 10.61, 16.61], [0.51, 11.68, 17.48], [1.66, 8.5, 17.48], [0.27, 7.2, 18.75], [1.9, 10.39, 18.75], [3.97, 9.42, 18.75], [2.54, 12.61, 18.75], [1.66, 8.5, 20.03], [0.51, 11.68, 20.03], [2.68, 10.61, 20.89], [3.83, 7.43, 20.89], [4.07, 11.9, 22.21], [2.44, 8.74, 22.19], [0.37, 9.7, 22.19], [1.79, 6.53, 22.17], [3.83, 7.44, 23.44], [2.7, 10.61, 23.51], [0.56, 11.7, 24.4], [1.62, 8.53, 24.35], [0.27, 7.14, 25.56], [1.88, 10.36, 25.73], [3.91, 9.4, 25.67], [2.61, 12.64, 25.7], [1.49, 8.39, 26.91], [0.65, 11.8, 26.95], [3.25, 1.6, 50.36], [1.08, 3.72, 50.42], [1.08, 3.72, 47.43], [3.25, 1.59, 47.45], [3.25, 1.58, 44.45], [1.08, 3.71, 44.45], [1.08, 3.71, 41.42], [3.25, 1.58, 41.42], [3.25, 1.58, 38.39], [1.08, 3.71, 38.39], [1.08, 3.71, 35.35], [3.25, 1.58, 35.35], [3.26, 1.6, 32.32], [1.08, 3.71, 32.29], [1.05, 3.71, 29.29], [3.33, 1.55, 29.33], [3.25, 10.09, 50.36], [1.08, 12.21, 50.42], [1.08, 12.21, 47.43], [3.25, 10.08, 47.45], [3.25, 10.08, 44.45], [1.08, 12.2, 44.45], [1.08, 12.2, 41.42], [3.25, 10.08, 41.42], [3.25, 10.08, 38.39], [1.08, 12.2, 38.39], [1.08, 12.2, 35.35], [3.25, 10.08, 35.35], [3.25, 10.08, 32.34], [1.08, 12.2, 32.37], [1.09, 12.2, 29.42], [3.21, 10.1, 29.31], [3.25, 5.84, 50.36], [1.08, 7.96, 50.42], [1.08, 7.96, 47.43], [3.25, 5.84, 47.45], [3.25, 5.83, 44.45], [1.08, 7.95, 44.45], [1.08, 7.95, 41.42], [3.25, 5.83, 41.42], [3.25, 5.83, 38.39], [1.08, 7.95, 38.39], [1.08, 7.95, 35.35], [3.25, 5.83, 35.35], [3.25, 5.82, 32.33], [1.08, 7.96, 32.36], [1.11, 7.96, 29.41], [3.22, 5.85, 29.35]], "largest_force_eV_per_A": 0.039}, "notes_on_the_results": {"warnings": ["r²SCAN all but closes LaP's gap, so its edges are less sure."]}, "run_times": ["structure search with the learned potential PET-MAD and D3 (144 atoms): 319 s on 16 vCPUs (AMD EPYC).", "r²SCAN+rVV10 potentials and edges of a bulk crystal in our DFT code, 2 runs (2 to 16 atoms): 5 s each on 16 vCPUs (AMD EPYC).", "HSE06 band edges of a bulk crystal in our DFT code, 2 runs (2 to 16 atoms): 6 to 9 s each on 16 vCPUs (AMD EPYC, Intel Xeon).", "r²SCAN+rVV10 relaxation of a slab in our DFT code, 3 runs (48 to 144 atoms): 67 to 593 s each on 16 vCPUs (AMD EPYC, Intel Xeon).", "r²SCAN+rVV10 single point of a slab in our DFT code, 3 runs (48 to 144 atoms): 53 to 210 s each on 16 vCPUs (Intel Xeon)."]}